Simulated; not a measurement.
{"formula": "CaY3Ni14", "space_group": "R3m", "property": "magnetocrystalline anisotropy and orbital moments", "method": {"name": "r²SCAN with spin–orbit coupling, in the projected form, by second variation, summed by tetrahedra, without the spins' canting", "program": "dft", "known_error": "On 20 ferromagnetic metals in our tests, given their measured structures and orders, it had the measured easy direction for 16 and the anisotropy constant within a factor of two for 10, but another order can reverse its sign. r²SCAN has no unique form for spins that can tilt. On 60 random magnets with small cells, in the DFT code but with smearing, older PAW data and coarser k-meshes, the spin–orbit part in its multicollinear form, which we trust less, differed from the projected form's by a median of 21%, and had the other sign for 6."}, "notes": ["These values belong to the calculated collinear order, which may well not be the real one, and another order would have others.", "The anisotropy is for 0 K, and includes the dipolar energy. We haven't tested the orbital moments against measurements.", "An element's sites are numbered as they come in the structure."], "caution": "Some of these results are doubtful; see the notes after them.", "structure": {"cell": {"a": 4.894, "c": 35.923}, "sites": [["Ca", "3a", 0, 0, -0.0001], ["Y", "3a", 0, 0, 0.0957], ["Y", "3a", 0, 0, 0.198], ["Y", "3a", 0, 0, 0.2955], ["Ni", "3a", 0, 0, 0.4257], ["Ni", "3a", 0, 0, 0.5352], ["Ni", "3a", 0, 0, 0.6474], ["Ni", "3a", 0, 0, 0.7594], ["Ni", "3a", 0, 0, 0.8689], ["Ni", "9b", 0.1667, 0.8333, 0.3719], ["Ni", "9b", 0.1667, 0.8333, 0.4806], ["Ni", "9b", 0.1665, 0.8335, 0.5895]], "relaxed_in": "r²SCAN", "starting_structure": "a guess, made by putting other elements into another crystal's structure, and relaxing or resizing it with learned potentials"}, "values": {"anisotropy_constant_MJ_per_m3": 0.02, "anisotropy_energy_meV_per_magnetic_atom": 0.0024, "easy_axis": "c", "direction_is_clear_of_the_k_point_error": false, "spin_magnetisation_T": 0.19, "orbital_moments_μB": {"spins along c": {"Y1": -0.004, "Y2": -0.005, "Y3": -0.002, "Ni1": 0.02, "Ni2": 0.022, "Ni3": 0.015, "Ni4": 0.022, "Ni5": 0.02, "Ni6": 0.027, "Ni7": 0.037, "Ni8": 0.022}, "spins along a": {"Y1": -0.004, "Y2": -0.004, "Y3": -0.004, "Ni1": 0.027, "Ni2": 0.029, "Ni3": 0.015, "Ni4": 0.03, "Ni5": 0.028, "Ni6": 0.027, "Ni7": 0.032, "Ni8": 0.023}}}, "ground_state": {"method": "r²SCAN", "program": "dft", "energy_above_hull_meV_per_atom": 2, "magnetic_order": "ferromagnetic", "kind_of_order_is_decided_in_this_method": false}, "notes_on_the_results": {"notes": ["Spin–orbit coupling is added to the collinear state by second variation. In r²SCAN the spin moments within atomic spheres are Ca −0.04, Y1 −0.07, Y2 −0.07, Y3 −0.07, Ni1 0.36, Ni2 0.37, Ni3 0.23, Ni4 0.38, Ni5 0.35, Ni6 0.38, Ni7 0.49, Ni8 0.32 μB.", "The easy axis comes out as c. Spins at right angles to it, along a, cost 0.0024 meV per magnetic atom more, so K = 0.0199 MJ/m³, to within about 0.0354 from the k-points and how they are summed. K is too near its error, so which direction is easier isn't settled.", "In meV per magnetic atom, the energy along a less that along c is made of +0.0083 from spin–orbit coupling in second variation with smearing, −0.0062 from removing the smearing and +0.0003 from the dipolar fields between the atoms (without a sample's shape). Half the change in each element's spin–orbit energy is Ca +0.0000, Y +0.0001, Ni +0.0087. That splits what two elements cause together equally between them, and would add up to the first part if second order were exact. The shares leave out what removing the smearing adds, so they are at best a rough guide to which element causes the anisotropy.", "Orbital moments are means over a site's atoms, projected on orthogonalised (Löwdin) atomic orbitals, in second variation, and positive where parallel to the atom's spin.", "The anisotropy field 2|K|/M would be 0.263 T and the hardness 0.83, but no field, magnetic hardness or energy product is given as a value, since K's sign isn't settled.", "The dipolar part is summed over the spin density of the run without spin–orbit coupling. It leaves out each atom's field on itself, taking an atom to be all the points that lie nearest to it.", "In its projected form, r²SCAN sees the spin density only along the direction that is being tested, so a tilt of the spins away from that direction has no exchange field. Symmetry lets the spins cant when they lie along some of these directions. The projected form leaves out the energy of that canting, which can exceed the whole anisotropy, and reverse its sign.", "The finest k-mesh has 1,600 points. The directions' energies are summed on it by tetrahedra, which have no smearing but converge more slowly with the k-mesh. The density, the spin and orbital moments and the elements' shares have a Gaussian smearing of 0.1 eV. The PAW data and the cutoff, of 528 eV, are the defaults of the DFT code.", "The remaining notes are on the crystal's structure and ground state.", "The magnetic order is undecided, since the lowest states are too close to rank with confidence. DFT often gives a metal weak moments that the real one lacks, so this one's may not be real."]}, "run_times": {"this_property": ["r²SCAN single point (18 atoms, 200 k-points, spin-polarised): 65 s on 8 vCPUs (Intel Xeon).", "NumPy and SciPy, dipolar sum over the spin density: 13 s on 8 vCPUs (Intel Xeon).", "r²SCAN single point with force-theorem magnetic anisotropy, continued from the converged state, 2 runs (18 atoms, 200 k-points, spin-polarised): 4.6 min and 17 min (1,600-point k-mesh for the non-self-consistent bands) on 8 vCPUs (Intel Xeon).", "Together these used 3.0 vCPU-hours."]}}